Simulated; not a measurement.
{"series": "Two layers of HfSe₂, antiparallel", "what_changes": "the vertical field", "about": "These values are gathered from the members' own records, and the series may have further members that aren't given here. A pair of members is compared in the methods that have both. The methods disagree on it if two put it in opposite orders, each by more than any stated margin, and it's otherwise too close to tell if one is within that margin. Signs are counted likewise. A percentage is null where the mean size is within the margin. Agreement between methods doesn't show that they're right.", "quantities": [{"quantity": "the gap in the first hollow (AbC AcB), in eV", "methods_and_checks": ["Plane-wave PAW DFT in VASP, for free-standing layers with static nuclei, each in its method's own structure. Any values in HSE06 or the RPA are instead single points on the r²SCAN+rVV10 structures. Each layer's type of structure is assumed, and it may never have been made in that form. A stacking's letters are its planes' sites from the bottom, with capitals for the anions and a space between layers. A step is the electrostatic potential in the vacuum above less that below. The response to a field wasn't checked against measurements. The atoms are held."], "members": [{"member": "−2 V/nm", "note": "Its own record lists a doubt.", "r²SCAN+rVV10": 0.641, "HSE06": 0.988}, {"member": "−1 V/nm", "note": "Its own record lists a doubt.", "r²SCAN+rVV10": 0.758, "LDA": 0.1}, {"member": "−0.4 V/nm", "note": "Its own record lists a doubt.", "r²SCAN+rVV10": 0.825, "LDA": 0.145}, {"member": "0 V/nm", "note": "Its own record lists a doubt.", "r²SCAN+rVV10": 0.866, "LDA": 0.174, "HSE06": 1.218}, {"member": "+0.4 V/nm", "note": "Its own record lists a doubt.", "r²SCAN+rVV10": 0.894, "LDA": 0.199}, {"member": "+1 V/nm", "note": "Its own record lists a doubt.", "r²SCAN+rVV10": 0.855, "LDA": 0.227}, {"member": "+2 V/nm", "note": "Its own record lists a doubt.", "r²SCAN+rVV10": 0.745, "LDA": 0.194, "HSE06": 1.077}]}, {"quantity": "the energy of the bridge over the first hollow (AbC AcB), in meV per cell"}]}